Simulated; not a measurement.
{"title": "Ordered monolayers of R–COOH (R = 12,12,12-trifluorododecyl) on bare Ir(111)", "method": "Plane-wave PAW DFT in VASP 6.6.1, at 0 K with no vibrations. rev-vdW-DF2 relaxed the structures, and r²SCAN+rVV10, optB88-vdW and BEEF-vdW are single points on those. The three vdW-DFs use VASP's recommended PAW datasets at 500 eV, and r²SCAN+rVV10 harder ones at 600 eV. The single points have real-space projectors, a dipole correction and on a metal a finer mesh of k-points than the relaxations. Smearing is Gaussian, of 0.15 eV on a metal and otherwise 0.03, and energies are extrapolated to none. At each density, rigid molecules with extended chains were packed from random starts, the learned potential PET-MAD-S with D3 relaxed and varied the best of those, and DFT relaxed the lowest few. The free molecule is the lowest of up to four conformers, with its chain extended.", "known_errors": "This kind of calculation missed our marks against measured monolayers, each of which was compared at its measured density, or else at the one with the lowest energy per molecule. For 33 layers the change of work function was off by 0.5 to 0.6 eV (69 to 87%, by the functional), mostly too negative, which is about as poor as guessing one value. Only 8 of those were measured from a clean face, and there rev-vdW-DF2 was off by 0.4 eV (56%). The tilts of 22 were off by 23° (109%), mostly too large. The thicknesses of 13 were off by 18%, and the densities of 18 by 19%, both mostly too small. The energies are unchecked. A second, harder search of 55 random layers found a packing over 0.1 eV lower for 3 of them, by up to 0.3 eV (16%). It moved their changes of work function, which depend strongly on the packing, by about 0.14 eV (12%) on average, and by up to 1.6 eV. Finer k-points moved 16 layers' energies by at most 0.02 eV (0.3% on average). The layer is a perfect crystal with at most three molecules in its cell, on a flat face. So small a cell can space the heads unevenly, which overstates a layer's crowding. A real layer has disordered chains, domains and pinholes, and may rebuild the face, as thiolates do on Cu, Ag and Au by binding adatoms. The search started from the stated form of the head, with acidic protons free to move, so another form may be lower. No barrier to forming the layer, or to its falling apart, was calculated. The energies leave out the entropy that a gas loses on binding, and any solvent, so they don't by themselves say which density forms. ", "face": {"name": "bare Ir(111)", "made": "The slab was cut from the bulk crystal, with 4 atomic layers. The lowest 2 are held at the bulk's places. It keeps the lattice constants of r²SCAN+rVV10, and was relaxed again in each layer's own cell."}, "molecule": {"formula": "C₁₃H₂₃F₃O₂", "smiles": "OC(=O)CCCCCCCCCCCC(F)(F)F", "R": "12,12,12-trifluorododecyl"}, "equation": "R–COOH → RCOO* + ½ H₂", "notation": "* marks what is on the face, and a negative energy is downhill from the clean face and the gas. A tilt is from the face's normal, and the thickness runs from the clean face's highest atom to each molecule's highest, both other than H, and is averaged over the cell's molecules. The change of work function is that of the vacuum level over the face, against that under the slab.", "layers": [{"molecules_per_nm²": 4.49, "area_per_molecule_Å²": 22.3, "molecules_in_the_cell": 2, "k_points": "5×9", "energy_of_the_equation_per_molecule_eV": {"rev-vdW-DF2": -1.76, "r²SCAN+rVV10": -1.99, "optB88-vdW": -2.27, "BEEF-vdW": -1.22}, "energy_per_area_in_rev-vdW-DF2_eV_per_nm²": -7.9, "change_of_work_function_eV": {"rev-vdW-DF2": -0.19, "r²SCAN+rVV10": -0.17, "optB88-vdW": -0.13, "BEEF-vdW": 0.0}, "work_function_of_the_clean_slab_eV": {"rev-vdW-DF2": 5.78, "r²SCAN+rVV10": 5.64, "optB88-vdW": 5.77, "BEEF-vdW": 5.72}, "tilt_of_each_tail_degrees": [39, 38], "thickness_Å": 15.8, "gauche_bonds_within_the_cell's_tails": 0, "each_molecule's_bonds_to_the_face_Å": ["O–Ir 2.10, O–Ir 2.11", "O–Ir 2.11, O–Ir 2.11"], "packings_relaxed_with_the_potential": 80, "DFT's_other_packings_above_it_eV_per_molecule": [0.08, 0.1]}, {"molecules_per_nm²": 3.93, "area_per_molecule_Å²": 25.5, "molecules_in_the_cell": 1, "k_points": "9×9", "energy_of_the_equation_per_molecule_eV": {"rev-vdW-DF2": -1.74, "r²SCAN+rVV10": -1.94, "optB88-vdW": -2.23, "BEEF-vdW": -1.32}, "energy_per_area_in_rev-vdW-DF2_eV_per_nm²": -6.8, "change_of_work_function_eV": {"rev-vdW-DF2": -0.81, "r²SCAN+rVV10": -0.81, "optB88-vdW": -0.75, "BEEF-vdW": -0.63}, "work_function_of_the_clean_slab_eV": {"rev-vdW-DF2": 5.78, "r²SCAN+rVV10": 5.63, "optB88-vdW": 5.76, "BEEF-vdW": 5.72}, "tilt_of_each_tail_degrees": [46], "thickness_Å": 14.9, "gauche_bonds_within_the_cell's_tails": 0, "each_molecule's_bonds_to_the_face_Å": ["O–Ir 2.10, O–Ir 2.12"], "packings_relaxed_with_the_potential": 79, "DFT's_other_packings_above_it_eV_per_molecule": [0.02, 0.04]}, {"molecules_per_nm²": 3.14, "area_per_molecule_Å²": 31.8, "molecules_in_the_cell": 1, "k_points": "6×9", "energy_of_the_equation_per_molecule_eV": {"rev-vdW-DF2": -1.72, "r²SCAN+rVV10": -1.9, "optB88-vdW": -2.17, "BEEF-vdW": -1.36}, "energy_per_area_in_rev-vdW-DF2_eV_per_nm²": -5.4, "change_of_work_function_eV": {"rev-vdW-DF2": -1.27, "r²SCAN+rVV10": -1.25, "optB88-vdW": -1.22, "BEEF-vdW": -1.12}, "work_function_of_the_clean_slab_eV": {"rev-vdW-DF2": 5.79, "r²SCAN+rVV10": 5.64, "optB88-vdW": 5.78, "BEEF-vdW": 5.72}, "tilt_of_each_tail_degrees": [54], "thickness_Å": 13.2, "gauche_bonds_within_the_cell's_tails": 0, "each_molecule's_bonds_to_the_face_Å": ["O–Ir 2.10, O–Ir 2.11"], "packings_relaxed_with_the_potential": 66, "DFT's_other_packings_above_it_eV_per_molecule": [0.03, 0.04]}], "between_the_densities": {"molecules_per_nm²_with_the_lowest_energy_per_molecule": {"rev-vdW-DF2": 4.49, "r²SCAN+rVV10": 4.49, "optB88-vdW": 4.49, "BEEF-vdW": 3.14}, "one_density_is_within_0.05_eV_of_the_lowest_in_every_method": false, "energy_of_each_added_molecule_eV": {"from 3.14 to 3.93 per nm²": {"rev-vdW-DF2": -1.8, "r²SCAN+rVV10": -2.1, "optB88-vdW": -2.5, "BEEF-vdW": -1.2}, "from 3.93 to 4.49 per nm²": {"rev-vdW-DF2": -2.0, "r²SCAN+rVV10": -2.4, "optB88-vdW": -2.5, "BEEF-vdW": -0.6}}, "note": "An added molecule's energy is a small difference between two layers, which magnifies their errors several times."}, "structure_of_one_layer": {"molecules_per_nm²": 4.49, "cell_Å": [[-9.488, -2.348, 0.0], [0.0, -4.695, 0.0], [0.0, 0.0, 42.0]], "atoms_Å": ["Ir -2.71 -3.13 1.00 held", "Ir -1.36 -3.91 3.21 held", "Ir 0.01 -4.70 5.47", "Ir -8.10 -3.14 7.66", "Ir 0.00 -3.13 1.00 held", "Ir -8.13 -6.26 3.21 held", "Ir -6.79 -2.34 5.45", "Ir -5.37 -3.12 7.58", "Ir -1.36 -0.78 1.00 held", "Ir 0.00 -1.57 3.21 held", "Ir -8.14 -4.70 5.47", "Ir -6.75 -5.47 7.66", "Ir -6.78 -5.48 1.00 held", "Ir -5.42 -1.57 3.21 held", "Ir -4.07 -2.34 5.39", "Ir -2.76 -3.12 7.58", "Ir -8.13 -3.13 1.00 held", "Ir -6.78 -3.91 3.21 held", "Ir -5.44 -4.70 5.41", "Ir -4.07 -5.48 7.59", "Ir -5.42 -3.13 1.00 held", "Ir -4.07 -3.91 3.21 held", "Ir -2.70 -4.70 5.41", "Ir -1.39 -0.78 7.66", "Ir -4.07 -5.48 1.00 held", "Ir -2.71 -1.57 3.21 held", "Ir -1.34 -2.34 5.45", "Ir -0.03 -3.15 7.66", "O -0.24 -3.29 9.75", "C -0.99 -4.17 10.30", "O -1.43 -5.24 9.75", "C -1.48 -3.83 11.68", "C -2.46 -4.82 12.32", "C -3.16 -4.19 13.53", "C -4.10 -5.14 14.28", "C -4.82 -4.44 15.43", "C -5.79 -5.34 16.22", "C -6.44 -4.60 17.39", "C -7.40 -5.46 18.22", "C -8.02 -4.68 19.38", "C -8.92 -5.54 20.28", "C -9.51 -4.72 21.43", "C -10.32 -5.54 22.39", "F -9.58 -6.50 23.02", "F -11.34 -6.22 21.73", "F -10.92 -4.79 23.34", "H -0.61 -3.65 12.33", "H -1.97 -2.85 11.56", "H -1.93 -5.73 12.62", "H -3.21 -5.12 11.57", "H -2.40 -3.81 14.24", "H -3.73 -3.31 13.20", "H -4.84 -5.57 13.58", "H -3.52 -6.00 14.68", "H -5.38 -3.57 15.04", "H -4.07 -4.03 16.13", "H -5.24 -6.23 16.59", "H -6.57 -5.72 15.54", "H -6.98 -3.71 17.01", "H -5.65 -4.21 18.06", "H -6.85 -6.34 18.62", "H -8.19 -5.86 17.57", "H -8.61 -3.83 18.98", "H -7.22 -4.25 20.00", "H -8.33 -6.38 20.69", "H -9.73 -5.98 19.68", "H -10.16 -3.92 21.05", "H -8.71 -4.24 22.02", "O -6.68 -5.19 9.75", "C -7.08 -4.10 10.28", "O -7.87 -3.24 9.75", "C -6.41 -3.72 11.59", "C -7.24 -2.91 12.58", "C -8.30 -3.76 13.29", "C -8.91 -3.08 14.51", "C -9.86 -3.98 15.30", "C -10.49 -3.30 16.51", "C -11.41 -4.22 17.32", "C -12.06 -3.52 18.51", "C -12.98 -4.44 19.32", "C -13.58 -3.74 20.55", "C -14.47 -4.67 21.38", "C -15.08 -3.98 22.57", "F -15.84 -2.89 22.19", "F -14.14 -3.50 23.43", "F -15.90 -4.80 23.27", "H -6.01 -4.63 12.05", "H -5.54 -3.12 11.25", "H -7.71 -2.06 12.06", "H -6.55 -2.49 13.34", "H -9.09 -4.03 12.57", "H -7.84 -4.71 13.61", "H -8.09 -2.75 15.18", "H -9.44 -2.16 14.21", "H -9.32 -4.89 15.62", "H -10.67 -4.34 14.62", "H -11.06 -2.41 16.18", "H -9.68 -2.92 17.17", "H -10.83 -5.09 17.67", "H -12.20 -4.62 16.65", "H -12.64 -2.65 18.16", "H -11.27 -3.12 19.17", "H -12.41 -5.33 19.65", "H -13.79 -4.81 18.67", "H -14.16 -2.86 20.21", "H -12.77 -3.36 21.19", "H -13.89 -5.52 21.76", "H -15.30 -5.07 20.77"]}, "run_times": ["rev-vdW-DF2 relaxation of a molecule in VASP, with the learned potential PET-MAD-S choosing the steps, 2 runs (41 atoms): 472 to 849 s each on 32 vCPUs (AMD EPYC).", "single points of a molecule in VASP, in rev-vdW-DF2, optB88-vdW, BEEF-vdW (41 atoms): 527 s on 32 vCPUs (AMD EPYC).", "single points of a molecule in VASP, in r²SCAN+rVV10 (41 atoms): 388 s on 32 vCPUs (Intel Xeon).", "rev-vdW-DF2 relaxation of a molecule in VASP, with the learned potential PET-MAD-S choosing the steps (2 atoms): 160 s on 8 vCPUs (AMD EPYC).", "single points of a molecule in VASP, in rev-vdW-DF2, optB88-vdW, BEEF-vdW (2 atoms): 206 s on 8 vCPUs (AMD EPYC).", "single points of a molecule in VASP, in r²SCAN+rVV10 (2 atoms): 183 s on 8 vCPUs (AMD EPYC).", "search over packings with the learned potential PET-MAD-S and D3 (108 atoms): 967 s on 32 vCPUs (AMD EPYC).", "rev-vdW-DF2 relaxation in VASP, with the learned potential PET-MAD-S choosing the steps, 9 runs (56 to 108 atoms): 511 to 3,893 s each on 32 vCPUs (AMD EPYC, Intel Xeon).", "rev-vdW-DF2 relaxation in VASP, with the learned potential PET-MAD-S choosing the steps, 7 runs (16 to 28 atoms): 634 to 2,113 s each on 16 vCPUs (AMD EPYC, Intel Xeon).", "single points in VASP, in rev-vdW-DF2, optB88-vdW, BEEF-vdW, 4 runs (56 to 108 atoms): 1,287 to 3,157 s each on 32 vCPUs (AMD EPYC, Intel Xeon).", "single points in VASP, in r²SCAN+rVV10, 6 runs (16 to 108 atoms): 2,597 to 16,164 s each on 32 vCPUs (AMD EPYC).", "single points in VASP, in rev-vdW-DF2, with spin, 3 runs (56 to 108 atoms): 718 to 2,834 s each on 32 vCPUs (AMD EPYC, Intel Xeon).", "single points in VASP, in rev-vdW-DF2, optB88-vdW, BEEF-vdW, 4 runs (16 to 28 atoms): 1,540 to 3,554 s each on 16 vCPUs (AMD EPYC).", "search over packings with the learned potential PET-MAD-S and D3, 2 runs (56 to 60 atoms): 345 to 401 s each on 16 vCPUs (AMD EPYC)."]}